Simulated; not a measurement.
{"formula": "CsLiHgS2", "space_group": "Cmme", "property": "band gap", "method": {"name": "HSE06, without phonons or spin–orbit coupling, but for the values that name the coupling", "program": "dft", "known_error": "In our tests on 150 semiconductors to which it gave 1 to 4 eV, HSE06 missed the measured gap by 0.3 eV on average, and was up to about 1 eV too narrow in ionic ones."}, "notes": ["The change that spin–orbit coupling makes to the gap is from HSE06 made self-consistent with it.", "In our tests on 16 gaps under 4 eV, HSE06 with the coupling was 0.2 eV narrower than measured on average, and it can be 1 eV narrower in an ionic crystal.", "Coordinates of k are in the reciprocal axes of the conventional cell."], "caution": "The crystal's structure or ground state is in some doubt; see the notes after the results.", "values": {"band_gap_eV": 3.49, "gap_type": "indirect", "valence_top_at": "zone-boundary point k = (0, 0, 0.5)", "conduction_bottom_at": "zone-boundary point k = (0, 1, 0)", "least_direct_gap_eV": 3.73, "least_direct_gap_at": "zone-boundary point k = (0, 1, 0)", "band_gap_with_spin_orbit_eV": 3.27, "least_direct_gap_with_spin_orbit_eV": 3.52}, "structure": {"cell": {"a": 6.146, "b": 14.265, "c": 6.137}, "sites": [["Cs", "4g", 0, 0.25, 0.26], ["Li", "4a", 0.25, 0, 0], ["Hg", "4d", 0, 0, 0.5], ["S", "8m", 0, 0.1057, 0.7886]], "relaxed_in": "r²SCAN+rVV10", "starting_structure": "a guess, made by putting other elements into another crystal's structure, and relaxing or resizing it with learned potentials"}, "ground_state": {"method": "r²SCAN+rVV10", "program": "dft", "energy_above_hull_meV_per_atom": 0, "band_gap_eV": 2.88, "band_gap_with_spin_orbit_eV": 2.68, "magnetic_order": "none"}, "notes_on_the_results": {"notes": ["The remaining notes are on the crystal's structure and ground state.", "Learned potentials relaxed some other structures of this formula and put them higher, and DFT didn't calculate them, so one may still be lower."]}, "run_times": {"this_property": ["HSE06 single point with band energies, 2 runs (10 atoms): 12 s (3×3×3 k-mesh, bands at 2 k-points) and 16 s (36 k-points, bands at 4 k-points) on 16 vCPUs (Intel Xeon).", "HSE06+SOC single point with band energies (10 atoms, 3×3×3 k-mesh, bands at 2 k-points): 42 s on 16 vCPUs (AMD EPYC).", "Together these used 19 vCPU-minutes."]}}